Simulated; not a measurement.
{"material": "P3₁21 Te(10-10) on R-3m Sb₂Te₃(0001)", "family": "junctions of semiconductors and insulators", "design": {"substrate": "Sb2Te3", "film": "Te", "fit": 1}, "method": "One abrupt interface between two stoichiometric slabs in vacuum, at 0 K, with the film strained to the substrate. Indices are on the axes of each space group's standard setting. Each crystal was relaxed beforehand in r²SCAN+rVV10 in VASP. The learned potential PET-MAD ranked its faces and endings, and with D3 chose the arrangement, and but for magnetic metals and some other magnets set the film's thinning and inner displacements and each slab's far face, which DFT holds as they are. r²SCAN+rVV10 in our DFT code (PAW, 480 eV, dipole correction) relaxed up to 6 Å on each side of the interface, and the same atoms of each slab alone, for up to three pairs of endings. The values are those of the pair with the highest work of separation less the cost of its two cuts, which is the potential's less what the bare slabs gain in DFT. Band edges are those of the unstrained bulk crystals in HSE06, plus any spin–orbit shift, lined up by the atoms' potentials in each slab's middle, and followed to the interface along any field there. The spin–orbit shifts of Sb₂Te₃ and Te are HSE06's own, on that build. They're how far the whole zone's edges move, against the mean potential, when the coupling is turned on.", "check_against_measurements": {"summary": "The valence offsets were compared with published measurements on 103 pairs, whatever face was measured, and the conduction offsets on 40, many of them derived from measured gaps. They were 0.91 and 0.93 eV off (root mean square). Half of the valence offsets were within 0.38 eV, but 19 missed by over 1 eV, and the worst by 3.9 eV. Sorted afterwards, those with a face that is said to be made neutral by a partly filled plane, or with a warning of a field, did no better than predicting no change, and those with a gap of over 6 eV were about 1.2 eV off. The work and the dipole are unchecked. About a fifth of the library was added after this comparison: most of its magnets, ordered alloys and semimetals, every crystal of over 24 atoms, and those with Pr, Nd or a noble gas.", "properties": {"valence offset": {"bar": "missed, with a mean error in a change of 0.92 eV, against a bar of 0.35 and 1.76 for predicting no change", "least_change_taken_as_resolved": "0.95 eV"}, "conduction offset": {"bar": "missed, with a mean error in a change of 0.70 eV, against a bar of 0.35 and 1.42 for predicting no change", "least_change_taken_as_resolved": "0.95 eV"}}}, "known_limit": "Our DFT code often warns that a k-mesh, which is shifted off Γ, lacks the crystal's symmetry. For 107 bulk crystals with that warning, the HSE06 gaps were within 0.1 eV of VASP's. Its effect on the slabs is untested.", "warnings": ["Nothing tests how far the two crystals would react in time, or whether this interface could be grown. Other faces, endings or oxygen contents can give very different values."], "caution": "Some of these results are doubtful; see the notes after them.", "substrate": {"formula": "Sb2Te3", "space_group": "R-3m", "lattice_lengths_A": [4.282, 4.282, 31.137], "face": "(0001)", "cells_in_the_ending": 1, "outer_planes_before_relaxing": "Te, Sb at 1.7 Å", "on_the_relaxed_bare_face": "each element's outermost atom lies at a depth of 0.0 Å for Te and 1.7 Å for Sb", "hse06_gap_eV": null, "r2scan_rvv10_gap_without_spin_orbit_coupling_eV": 0.32, "spin_orbit_coupling_included": true, "bare_ionisation_energy_eV": null, "bare_electron_affinity_eV": null}, "film": {"formula": "Te", "space_group": "P3_121", "lattice_lengths_A": [4.467, 4.467, 5.95], "face": "(10-10)", "cells_in_the_ending": 1, "outer_planes_before_relaxing": "Te, Te at 1.0 Å, Te at 2.1 Å", "note": "The lattice lengths are the unstrained crystal's, and the bare levels the strained film's.", "hse06_gap_eV": 0.36, "r2scan_rvv10_gap_without_spin_orbit_coupling_eV": 0.34, "spin_orbit_coupling_included": true, "bare_ionisation_energy_eV": 4.73, "bare_electron_affinity_eV": 4.37}, "fit": "6 cells of Te(10-10) on 10 of Sb₂Te₃(0001), with [1-21-3] along [10-10], in 158.8 Å² and 258 atoms; the film is strained by +2.6% and −3.0% in the plane and −0.5% along its normal", "values": {"valence_offset_eV": null, "conduction_offset_eV": null, "work_of_separation_J_per_m2": 0.25, "shortest_distance_across_A": 3.41, "interface_dipole_eV": 0.04, "alignment": null}, "standard_errors": {}, "definitions": {"valence_offset_eV": "The film's valence edge less the substrate's.", "conduction_offset_eV": "The film's conduction edge less the substrate's.", "work_of_separation_J_per_m2": "The energy to part the interface into two relaxed slabs, with the film still strained.", "shortest_distance_across_A": "The shortest distance between an atom of the substrate and one of the film.", "interface_dipole_eV": "How far joining raises the film's levels against the substrate's, from where a common vacuum level puts them."}, "search": ["the learned potential PET-MAD, with D3's dispersion, relaxed 32 placings, and has a work of separation of 0.25 J/m² for this one", "Sb₂Te₃ ends, before relaxing and in one cell of its face, in Te, Sb at 1.7 Å", "Te ends, before relaxing and in one cell of its face, in Te, Te at 1.0 Å, Te at 2.1 Å", "Te is chiral, and the search may have laid it in either hand"], "other_endings": [], "bonding": "shortest distance across 3.41 Å (Te–Te, the film's atom first); contacts within 1.17 times their covalent radii and 0.7 Å of both atoms' shortest: none", "structure": {"cell_A": [[0.0, 7.417, 0.0], [-21.41, 0.0, 0.0], [0.0, 0.0, 67.2]], "symbols": "Te Sb Te Sb Te Te Sb Te Sb Te Te Sb Te Sb Te Te Sb Te Sb Te Te Sb Te Sb Te Te Sb Te Sb Te Te Sb Te Sb Te Te Sb Te Sb Te Te Sb Te Sb Te Te Sb Te Sb Te Te Sb Te Sb Te Te Sb Te Sb Te Te Sb Te Sb Te Te Sb Te Sb Te Te Sb Te Sb Te Te Sb Te Sb Te Te Sb Te Sb Te Te Sb Te Sb Te Te Sb Te Sb Te Te Sb Te Sb Te Te Sb Te Sb Te Te Sb Te Sb Te Te Sb Te Sb Te Te Sb Te Sb Te Te Sb Te Sb Te Te Sb Te Sb Te Te Sb Te Sb Te Te Sb Te Sb Te Te Sb Te Sb Te Te Sb Te Sb Te Te Te Te Te Te Te Te Te Te Te Te Te Te Te Te Te Te Te Te Te Te Te Te Te Te Te Te Te Te Te Te Te Te Te Te Te Te Te Te Te Te Te Te Te Te Te Te Te Te Te Te Te Te Te Te Te Te Te Te Te Te Te Te Te Te Te Te Te Te Te Te Te Te Te Te Te Te Te Te Te Te Te Te Te Te Te Te Te Te Te Te Te Te Te Te Te Te Te Te Te Te Te Te Te Te Te Te Te", "substrate_atoms": 150, "positions_from_the_learned_potential_A": [[-17.12, 0.0, 7.3], [-14.98, 1.24, 8.99], [-17.13, 2.47, 10.96], [-14.99, 3.71, 12.93], [-14.99, 1.24, 14.63], [-17.13, 2.47, 17.66], [-17.13, 0.0, 19.36], [-14.99, 1.24, 21.33], [-17.13, 2.47, 23.31], [-14.99, 3.71, 25.01], [-14.99, 1.24, 28.04], [-17.13, 2.47, 29.74], [-17.12, 7.42, 31.72], [-14.99, 1.22, 33.73], [-17.14, 2.47, 35.42], [-19.26, 3.71, 7.3], [-17.12, 4.95, 8.99], [-19.27, 6.18, 10.96], [-17.13, 7.42, 12.93], [-17.13, 4.94, 14.63], [-19.27, 6.18, 17.66], [-19.27, 3.71, 19.36], [-17.13, 4.94, 21.33], [-19.27, 6.18, 23.31], [-17.13, 7.42, 25.01], [-17.13, 4.94, 28.04], [-19.27, 6.18, 29.74], [-19.27, 3.71, 31.72], [-17.12, 4.93, 33.7], [-19.33, 6.14, 35.34], [-12.84, 0.0, 7.3], [-10.7, 1.24, 8.99], [-12.84, 2.47, 10.96], [-10.71, 3.71, 12.93], [-10.71, 1.24, 14.63], [-12.85, 2.47, 17.66], [-12.85, 0.0, 19.36], [-10.71, 1.24, 21.33], [-12.85, 2.47, 23.31], [-10.71, 3.71, 25.01], [-10.71, 1.24, 28.04], [-12.85, 2.47, 29.74], [-12.85, 0.01, 31.71], [-10.7, 1.26, 33.69], [-12.82, 2.49, 35.39], [-14.98, 3.71, 7.3], [-12.84, 4.95, 8.99], [-14.99, 6.18, 10.96], [-12.85, 7.42, 12.93], [-12.85, 4.94, 14.63], [-14.99, 6.18, 17.66], [-14.99, 3.71, 19.36], [-12.85, 4.94, 21.33], [-14.99, 6.18, 23.31], [-12.85, 7.42, 25.01], [-12.85, 4.94, 28.04], [-14.99, 6.18, 29.74], [-14.99, 3.71, 31.72], [-12.85, 4.96, 33.7], [-14.99, 6.19, 35.45], [-8.56, 0.0, 7.3], [-6.42, 1.24, 8.99], [-8.56, 2.47, 10.96], [-6.42, 3.71, 12.93], [-6.42, 1.24, 14.63], [-8.56, 2.47, 17.66], [-8.56, 0.0, 19.36], [-6.42, 1.24, 21.33], [-8.56, 2.47, 23.31], [-6.42, 3.71, 25.01], [-6.42, 1.24, 28.04], [-8.56, 2.47, 29.74], [-8.57, 7.41, 31.69], [-6.45, 1.25, 33.65], [-8.56, 2.48, 35.4], [-10.7, 3.71, 7.3], [-8.56, 4.95, 8.99], [-10.7, 6.18, 10.96], [-8.56, 7.42, 12.93], [-8.56, 4.94, 14.63], [-10.71, 6.18, 17.66], [-10.71, 3.71, 19.36], [-8.56, 4.94, 21.33], [-10.71, 6.18, 23.31], [-8.56, 7.42, 25.01], [-8.56, 4.94, 28.04], [-10.71, 6.18, 29.74], [-10.71, 3.73, 31.71], [-8.56, 4.95, 33.68], [-10.68, 6.22, 35.37], [-4.28, 0.0, 7.3], [-2.14, 1.24, 8.99], [-4.28, 2.47, 10.96], [-2.14, 3.71, 12.93], [-2.14, 1.24, 14.63], [-4.28, 2.47, 17.66], [-4.28, 0.0, 19.36], [-2.14, 1.24, 21.33], [-4.28, 2.47, 23.31], [-2.14, 3.71, 25.01], [-2.14, 1.24, 28.04], [-4.28, 2.47, 29.74], [-4.28, 0.02, 31.67], [-2.13, 1.22, 33.67], [-4.31, 2.53, 35.28], [-6.42, 3.71, 7.3], [-4.28, 4.95, 8.99], [-6.42, 6.18, 10.96], [-4.28, 7.42, 12.93], [-4.28, 4.94, 14.63], [-6.42, 6.18, 17.66], [-6.42, 3.71, 19.36], [-4.28, 4.94, 21.33], [-6.42, 6.18, 23.31], [-4.28, 7.42, 25.01], [-4.28, 4.94, 28.04], [-6.42, 6.18, 29.74], [-6.43, 3.71, 31.69], [-4.28, 4.97, 33.62], [-6.35, 6.17, 35.33], [-21.41, 0.0, 7.3], [-19.27, 1.24, 8.99], [-21.41, 2.47, 10.96], [-19.27, 3.71, 12.93], [-19.27, 1.24, 14.63], [-21.41, 2.47, 17.66], [-21.41, 0.0, 19.36], [-19.27, 1.24, 21.33], [-0.0, 2.47, 23.31], [-19.27, 3.71, 25.01], [-19.27, 1.24, 28.04], [-21.41, 2.47, 29.74], [-21.41, 7.4, 31.72], [-19.27, 1.22, 33.67], [-0.01, 2.41, 35.39], [-2.14, 3.71, 7.3], [-21.41, 4.95, 8.99], [-2.14, 6.18, 10.96], [-0.0, 7.42, 12.93], [-0.0, 4.94, 14.63], [-2.14, 6.18, 17.66], [-2.14, 3.71, 19.36], [-0.0, 4.94, 21.33], [-2.14, 6.18, 23.31], [-0.0, 7.42, 25.01], [-21.41, 4.94, 28.04], [-2.14, 6.18, 29.74], [-2.14, 3.69, 31.67], [-0.04, 4.91, 33.69], [-2.17, 6.17, 35.4], [-8.22, 4.27, 59.9], [-5.68, 3.54, 58.99], [-5.91, 0.89, 57.9], [-6.48, 5.31, 56.0], [-7.47, 2.13, 55.01], [-4.13, 1.95, 53.98], [-8.28, 4.03, 52.16], [-5.69, 3.36, 51.16], [-5.92, 0.71, 50.13], [-6.49, 5.27, 48.31], [-7.47, 2.13, 47.31], [-4.13, 1.95, 46.28], [-8.28, 4.03, 44.46], [-5.69, 3.36, 43.46], [-5.91, 0.7, 42.44], [-6.46, 5.12, 40.53], [-7.48, 2.0, 39.51], [-4.01, 1.74, 38.58], [-11.79, 1.8, 59.9], [-9.25, 1.07, 58.99], [-9.48, 5.83, 57.9], [-10.05, 2.84, 56.0], [-11.04, 7.07, 55.01], [-7.7, 6.89, 53.98], [-11.84, 1.56, 52.16], [-9.26, 0.89, 51.16], [-9.49, 5.66, 50.13], [-10.06, 2.79, 48.31], [-11.04, 7.07, 47.31], [-7.7, 6.89, 46.28], [-11.84, 1.56, 44.46], [-9.26, 0.89, 43.46], [-9.48, 5.64, 42.45], [-10.06, 2.65, 40.55], [-11.03, 6.95, 39.49], [-7.81, 6.77, 38.64], [-18.93, 4.27, 59.9], [-16.38, 3.54, 58.99], [-16.62, 0.89, 57.9], [-17.19, 5.31, 56.0], [-18.18, 2.13, 55.01], [-14.84, 1.95, 53.98], [-18.98, 4.03, 52.16], [-16.4, 3.36, 51.16], [-16.62, 0.71, 50.13], [-17.2, 5.27, 48.31], [-18.18, 2.13, 47.31], [-14.84, 1.95, 46.28], [-18.98, 4.03, 44.46], [-16.4, 3.36, 43.46], [-16.64, 0.7, 42.46], [-17.12, 5.17, 40.58], [-18.1, 2.08, 39.53], [-14.88, 1.81, 38.57], [-15.36, 6.74, 59.9], [-12.82, 6.01, 58.99], [-13.05, 3.36, 57.9], [-13.62, 0.37, 56.0], [-14.61, 4.6, 55.01], [-11.27, 4.42, 53.98], [-15.41, 6.5, 52.16], [-12.83, 5.83, 51.16], [-13.05, 3.18, 50.13], [-13.63, 0.32, 48.31], [-14.61, 4.6, 47.31], [-11.27, 4.42, 46.28], [-15.41, 6.5, 44.46], [-12.83, 5.83, 43.46], [-13.05, 3.17, 42.43], [-13.64, 0.18, 40.53], [-14.57, 4.47, 39.45], [-11.18, 4.29, 38.52], [-1.09, 1.8, 59.9], [-19.95, 1.07, 58.99], [-20.18, 5.83, 57.9], [-20.76, 2.84, 56.0], [-0.34, 7.07, 55.01], [-18.41, 6.89, 53.98], [-1.14, 1.56, 52.16], [-19.96, 0.89, 51.16], [-20.19, 5.66, 50.13], [-20.77, 2.79, 48.31], [-0.34, 7.07, 47.31], [-18.41, 6.89, 46.28], [-1.14, 1.56, 44.46], [-19.96, 0.89, 43.46], [-20.18, 5.65, 42.44], [-20.73, 2.72, 40.53], [-0.28, 7.0, 39.49], [-18.27, 6.85, 38.61], [-4.66, 6.74, 59.9], [-2.11, 6.01, 58.99], [-2.34, 3.36, 57.9], [-2.92, 0.37, 56.0], [-3.91, 4.6, 55.01], [-0.56, 4.42, 53.98], [-4.71, 6.5, 52.16], [-2.12, 5.83, 51.16], [-2.35, 3.18, 50.13], [-2.92, 0.32, 48.31], [-3.91, 4.6, 47.31], [-0.56, 4.42, 46.28], [-4.71, 6.5, 44.46], [-2.12, 5.83, 43.46], [-2.36, 3.17, 42.45], [-2.87, 0.15, 40.6], [-3.88, 4.43, 39.42], [-0.46, 4.38, 38.52]], "relaxed_positions_A": [[-17.12, 0.0, 7.3], [-14.98, 1.24, 8.99], [-17.13, 2.47, 10.96], [-14.99, 3.71, 12.93], [-14.99, 1.24, 14.63], [-17.13, 2.47, 17.66], [-17.13, 0.0, 19.36], [-14.99, 1.24, 21.33], [-17.13, 2.47, 23.31], [-14.99, 3.71, 25.01], [-14.99, 1.24, 28.04], [-17.13, 2.47, 29.74], [-17.12, 7.4, 31.74], [-14.98, 1.21, 33.75], [-17.13, 2.44, 35.43], [-19.26, 3.71, 7.3], [-17.12, 4.95, 8.99], [-19.27, 6.18, 10.96], [-17.13, 7.42, 12.93], [-17.13, 4.94, 14.63], [-19.27, 6.18, 17.66], [-19.27, 3.71, 19.36], [-17.13, 4.94, 21.33], [-19.27, 6.18, 23.31], [-17.13, 7.42, 25.01], [-17.13, 4.94, 28.04], [-19.27, 6.18, 29.74], [-19.26, 3.7, 31.74], [-17.11, 4.91, 33.72], [-19.33, 6.12, 35.37], [-12.84, 0.0, 7.3], [-10.7, 1.24, 8.99], [-12.84, 2.47, 10.96], [-10.71, 3.71, 12.93], [-10.71, 1.24, 14.63], [-12.85, 2.47, 17.66], [-12.85, 0.0, 19.36], [-10.71, 1.24, 21.33], [-12.85, 2.47, 23.31], [-10.71, 3.71, 25.01], [-10.71, 1.24, 28.04], [-12.85, 2.47, 29.74], [-12.85, -0.0, 31.72], [-10.7, 1.25, 33.7], [-12.81, 2.46, 35.41], [-14.98, 3.71, 7.3], [-12.84, 4.95, 8.99], [-14.99, 6.18, 10.96], [-12.85, 7.42, 12.93], [-12.85, 4.94, 14.63], [-14.99, 6.18, 17.66], [-14.99, 3.71, 19.36], [-12.85, 4.94, 21.33], [-14.99, 6.18, 23.31], [-12.85, 7.42, 25.01], [-12.85, 4.94, 28.04], [-14.99, 6.18, 29.74], [-14.99, 3.7, 31.74], [-12.84, 4.95, 33.72], [-14.98, 6.17, 35.45], [-8.56, 0.0, 7.3], [-6.42, 1.24, 8.99], [-8.56, 2.47, 10.96], [-6.42, 3.71, 12.93], [-6.42, 1.24, 14.63], [-8.56, 2.47, 17.66], [-8.56, 0.0, 19.36], [-6.42, 1.24, 21.33], [-8.56, 2.47, 23.31], [-6.42, 3.71, 25.01], [-6.42, 1.24, 28.04], [-8.56, 2.47, 29.74], [-8.57, 7.4, 31.71], [-6.45, 1.24, 33.67], [-8.56, 2.45, 35.42], [-10.7, 3.71, 7.3], [-8.56, 4.95, 8.99], [-10.7, 6.18, 10.96], [-8.56, 7.42, 12.93], [-8.56, 4.94, 14.63], [-10.71, 6.18, 17.66], [-10.71, 3.71, 19.36], [-8.56, 4.94, 21.33], [-10.71, 6.18, 23.31], [-8.56, 7.42, 25.01], [-8.56, 4.94, 28.04], [-10.71, 6.18, 29.74], [-10.71, 3.72, 31.72], [-8.56, 4.94, 33.71], [-10.69, 6.2, 35.4], [-4.28, 0.0, 7.3], [-2.14, 1.24, 8.99], [-4.28, 2.47, 10.96], [-2.14, 3.71, 12.93], [-2.14, 1.24, 14.63], [-4.28, 2.47, 17.66], [-4.28, 0.0, 19.36], [-2.14, 1.24, 21.33], [-4.28, 2.47, 23.31], [-2.14, 3.71, 25.01], [-2.14, 1.24, 28.04], [-4.28, 2.47, 29.74], [-4.28, 0.02, 31.68], [-2.13, 1.21, 33.7], [-4.32, 2.52, 35.31], [-6.42, 3.71, 7.3], [-4.28, 4.95, 8.99], [-6.42, 6.18, 10.96], [-4.28, 7.42, 12.93], [-4.28, 4.94, 14.63], [-6.42, 6.18, 17.66], [-6.42, 3.71, 19.36], [-4.28, 4.94, 21.33], [-6.42, 6.18, 23.31], [-4.28, 7.42, 25.01], [-4.28, 4.94, 28.04], [-6.42, 6.18, 29.74], [-6.43, 3.7, 31.71], [-4.28, 4.96, 33.63], [-6.36, 6.15, 35.35], [-21.41, 0.0, 7.3], [-19.27, 1.24, 8.99], [-21.41, 2.47, 10.96], [-19.27, 3.71, 12.93], [-19.27, 1.24, 14.63], [-21.41, 2.47, 17.66], [-21.41, 0.0, 19.36], [-19.27, 1.24, 21.33], [0.0, 2.47, 23.31], [-19.27, 3.71, 25.01], [-19.27, 1.24, 28.04], [-21.41, 2.47, 29.74], [-21.41, 7.4, 31.74], [-19.27, 1.2, 33.69], [-0.01, 2.41, 35.41], [-2.14, 3.71, 7.3], [-21.41, 4.95, 8.99], [-2.14, 6.18, 10.96], [0.0, 7.42, 12.93], [0.0, 4.94, 14.63], [-2.14, 6.18, 17.66], [-2.14, 3.71, 19.36], [0.0, 4.94, 21.33], [-2.14, 6.18, 23.31], [0.0, 7.42, 25.01], [-21.41, 4.94, 28.04], [-2.14, 6.18, 29.74], [-2.13, 3.68, 31.67], [-0.03, 4.9, 33.71], [-2.17, 6.16, 35.41], [-8.23, 4.22, 59.81], [-5.69, 3.49, 58.9], [-5.92, 0.84, 57.81], [-6.49, 5.27, 55.91], [-7.48, 2.08, 54.92], [-4.14, 1.9, 53.89], [-8.29, 3.98, 52.07], [-5.7, 3.32, 51.07], [-5.93, 0.67, 50.04], [-6.5, 5.22, 48.22], [-7.48, 2.08, 47.22], [-4.14, 1.9, 46.19], [-8.29, 3.98, 44.37], [-5.7, 3.32, 43.37], [-5.93, 0.63, 42.36], [-6.49, 5.12, 40.53], [-7.42, 2.08, 39.57], [-4.01, 1.79, 38.63], [-11.8, 1.75, 59.81], [-9.26, 1.02, 58.9], [-9.49, 5.78, 57.81], [-10.06, 2.79, 55.91], [-11.05, 7.02, 54.92], [-7.71, 6.85, 53.89], [-11.85, 1.51, 52.07], [-9.27, 0.84, 51.07], [-9.5, 5.61, 50.04], [-10.07, 2.75, 48.22], [-11.05, 7.02, 47.22], [-7.71, 6.85, 46.19], [-11.85, 1.51, 44.37], [-9.27, 0.84, 43.37], [-9.51, 5.57, 42.37], [-10.09, 2.65, 40.53], [-10.98, 7.0, 39.53], [-7.74, 6.81, 38.67], [-18.94, 4.22, 59.81], [-16.39, 3.49, 58.9], [-16.63, 0.84, 57.81], [-17.2, 5.27, 55.91], [-18.19, 2.08, 54.92], [-14.85, 1.9, 53.89], [-18.99, 3.98, 52.07], [-16.41, 3.32, 51.07], [-16.63, 0.67, 50.04], [-17.21, 5.22, 48.22], [-18.19, 2.08, 47.22], [-14.85, 1.9, 46.19], [-18.99, 3.98, 44.37], [-16.41, 3.32, 43.37], [-16.65, 0.63, 42.38], [-17.16, 5.16, 40.56], [-18.09, 2.12, 39.58], [-14.86, 1.84, 38.61], [-15.37, 6.7, 59.81], [-12.83, 5.97, 58.9], [-13.06, 3.31, 57.81], [-13.63, 0.32, 55.91], [-14.62, 4.55, 54.92], [-11.28, 4.38, 53.89], [-15.42, 6.46, 52.07], [-12.84, 5.79, 51.07], [-13.06, 3.14, 50.04], [-13.64, 0.28, 48.22], [-14.62, 4.55, 47.22], [-11.28, 4.38, 46.19], [-15.42, 6.46, 44.37], [-12.84, 5.79, 43.37], [-13.07, 3.1, 42.36], [-13.66, 0.18, 40.51], [-14.53, 4.53, 39.52], [-11.16, 4.32, 38.55], [-1.1, 1.75, 59.81], [-19.96, 1.02, 58.9], [-20.19, 5.78, 57.81], [-20.77, 2.79, 55.91], [-0.35, 7.02, 54.92], [-18.42, 6.85, 53.89], [-1.15, 1.51, 52.07], [-19.97, 0.84, 51.07], [-20.2, 5.61, 50.04], [-20.78, 2.75, 48.22], [-0.35, 7.02, 47.22], [-18.42, 6.85, 46.19], [-1.15, 1.51, 44.37], [-19.97, 0.84, 43.37], [-20.2, 5.58, 42.36], [-20.77, 2.7, 40.5], [-0.26, 7.04, 39.55], [-18.26, 6.86, 38.63], [-4.66, 6.7, 59.81], [-2.12, 5.97, 58.9], [-2.35, 3.31, 57.81], [-2.93, 0.32, 55.91], [-3.92, 4.55, 54.92], [-0.57, 4.38, 53.89], [-4.72, 6.46, 52.07], [-2.13, 5.79, 51.07], [-2.36, 3.14, 50.04], [-2.93, 0.28, 48.22], [-3.92, 4.55, 47.22], [-0.57, 4.38, 46.19], [-4.72, 6.46, 44.37], [-2.13, 5.79, 43.37], [-2.37, 3.1, 42.37], [-2.9, 0.15, 40.6], [-3.84, 4.5, 39.5], [-0.47, 4.39, 38.56]], "largest_force_eV_per_A": 0.02}, "notes_on_the_results": {"warnings": ["Over the whole zone, and with spin–orbit coupling, HSE06 leaves Sb₂Te₃ next to no gap, so it has no band edges to line up.", "The comparison with measurements had no search of the whole zone, and took every spin–orbit shift from r²SCAN, so it doesn't test how the edges of Te are found here."], "why_null": "Values of hse06_gap_eV, bare_ionisation_energy_eV, bare_electron_affinity_eV, valence_offset_eV, conduction_offset_eV and alignment that aren't known to be sound are left out."}, "run_times": ["structure search with the learned potential PET-MAD and D3 (258 atoms): 335 s on 16 vCPUs (AMD EPYC).", "r²SCAN+rVV10 potentials and edges of a bulk crystal in our DFT code, 2 runs (3 to 5 atoms): 4 to 5 s each on 16 vCPUs (AMD EPYC).", "HSE06 band edges of a bulk crystal in our DFT code, 2 runs (3 to 5 atoms): 7 to 10 s each on 16 vCPUs (AMD EPYC).", "r²SCAN+rVV10 relaxation of a slab in our DFT code (258 atoms): 1,551 s on 60 vCPUs (Intel Xeon).", "r²SCAN+rVV10 single point of a slab in our DFT code (258 atoms): 967 s on 60 vCPUs (Intel Xeon).", "r²SCAN+rVV10 relaxation of a slab in our DFT code, 2 runs (108 to 150 atoms): 203 to 487 s each on 16 vCPUs (AMD EPYC).", "r²SCAN+rVV10 single point of a slab in our DFT code, 2 runs (108 to 150 atoms): 140 to 298 s each on 16 vCPUs (AMD EPYC).", "r²SCAN+rVV10 relaxation of a slab in our DFT code, with no result as it stopped with an error, 2 runs: 381 to 408 s each on 16 vCPUs (AMD EPYC, Intel Xeon).", "HSE06 band edges of Sb₂Te₃, at listed points and over the zone, in our DFT code (5 atoms): 10 s on 16 vCPUs (AMD EPYC).", "HSE06 band edges of Sb₂Te₃ over the zone, without and with spin–orbit coupling, each started from r²SCAN, in our DFT code (5 atoms): 398 s on 16 vCPUs (Intel Xeon).", "HSE06 band edges of Te, at listed points and over the zone, in our DFT code (3 atoms): 18 s on 16 vCPUs (AMD EPYC).", "HSE06 band edges of Te over the zone, without and with spin–orbit coupling, each started from r²SCAN, in our DFT code (3 atoms): 130 s on 16 vCPUs (Intel Xeon)."]}